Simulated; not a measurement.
{"formula": "BaY2Zn3", "space_group": "P4/mmm", "property": "plasma frequency and Fermi velocity", "method": {"name": "r²SCAN", "program": "The DFT code and BoltzTraP2 26.3.1", "known_error": "In our tests on 28 metals, its plasma frequencies missed the measured ones by 13% in the median and were mostly too high, most of all in the magnets Fe and FeSn, at 1.7 and 2.6 times the measured."}, "notes": ["BoltzTraP2 interpolated the bands from 330 irreducible k-points. The sums over the Fermi surface are at 300 K, without spin–orbit coupling. The plasma frequency is Drude's, unscreened. All electrons are taken to have one mean free path λ, which isn't calculated. Correlations that make electrons heavier are left out."], "caution": "The crystal's structure or ground state is in some doubt; see the notes after the results.", "values": {"plasma_frequency_eV": 3.7, "rms_fermi_velocity_1e5_m_per_s": 4.28, "resistivity_times_mean_free_path_1e-16_ohm_m2": 16.4, "lowest_plasma_frequency_eV": 2.82, "highest_plasma_frequency_eV": 4.07, "resistivity_times_mean_free_path_along_best_axis_1e-16_ohm_m2": 13.6, "resistivity_times_mean_free_path_along_worst_axis_1e-16_ohm_m2": 27.6}, "structure": {"cell": {"a": 3.701, "c": 11.236}, "sites": [["Ba", "1a", 0, 0, 0], ["Y", "2g", 0, 0, 0.3463], ["Zn", "1d", 0.5, 0.5, 0.5], ["Zn", "2h", 0.5, 0.5, 0.2118]], "relaxed_in": "r²SCAN", "starting_structure": "a guess, made by putting other elements into a known structure and scaling its cell"}, "ground_state": {"method": "r²SCAN", "program": "dft", "energy_above_hull_meV_per_atom": 68, "magnetic_order": "none"}, "notes_on_the_results": {"notes": ["The plasma frequency is 4.07 eV in the ab plane and 2.82 along c, with a root mean square of 3.70. On their own k-mesh, these sums have 0.73 states per eV and atom at the Fermi level.", "The resistivity times λ is 13.6 × 10⁻¹⁶ Ω m² in the ab plane and 27.6 along c, with a harmonic mean of 16.4.", "The remaining notes are on the crystal's structure and ground state.", "The crystal's relaxation moved far from the starting structure."]}, "run_times": {"this_property": ["r²SCAN single point with band energies, 2 runs (6 atoms, 288 k-points): 12 s (bands at 60 k-points) and 19 s (bands at 140 k-points) on 4 vCPUs (AMD EPYC).", "r²SCAN single point with band energies, 3 runs (6 atoms, 288 k-points): from 8 s (bands at 330 k-points) to 11 s (bands at 320 k-points) on 16 vCPUs (AMD EPYC), summing to 28 s.", "BoltzTraP2, band interpolation and Boltzmann transport, 3 runs (6 atoms, 6 bands): from 8 s (60 irreducible k-points) to 9 s (330 irreducible k-points) on 4 vCPUs (AMD EPYC), summing to 25 s.", "Together these used 11 vCPU-minutes."]}}